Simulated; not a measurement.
{"formula": "AlTa3S6", "space_group": "P6_3/mcm", "property": "band gap", "method": {"name": "HSE06, without phonons or spin–orbit coupling, but for the values that name the coupling", "program": "dft", "known_error": "In our tests on 27 semiconductors to which it gave under 1 eV, HSE06 missed the measured gap by 0.2 eV on average."}, "notes": ["The change that spin–orbit coupling makes to the gap is from HSE06 made self-consistent with it."], "caution": "The crystal's structure or ground state is in some doubt; see the notes after the results.", "values": {"band_gap_eV": 0.12, "gap_type": "indirect", "valence_top_at": "Γ", "conduction_bottom_at": "M", "least_direct_gap_eV": 0.98, "least_direct_gap_at": "Γ", "band_gap_with_spin_orbit_eV": 0.12, "least_direct_gap_with_spin_orbit_eV": 0.98}, "structure": {"cell": {"a": 5.746, "c": 12.162}, "sites": [["Al", "2b", 0, 0, 0], ["Ta", "2a", 0, 0, 0.25], ["Ta", "4c", "1/3", "2/3", 0.25], ["S", "12k", 0.3347, 0, 0.1197]], "relaxed_in": "r²SCAN", "starting_structure": "a guess, made by putting other elements into another crystal's structure, and relaxing or resizing it with learned potentials"}, "ground_state": {"method": "r²SCAN", "program": "dft", "energy_above_hull_meV_per_atom": 0, "band_gap_eV": 0.0, "band_gap_with_spin_orbit_eV": 0.0, "magnetic_order": "none"}, "notes_on_the_results": {"notes": ["The remaining notes are on the crystal's structure and ground state.", "The ground state's bands, in r²SCAN, touch or overlap only slightly, and that functional can close a real gap."]}, "run_times": {"this_property": ["HSE06 single point with band energies, 3 runs (20 atoms): from 18 s (18 k-points, bands at 1 k-point) to 43 s (75 k-points, bands at 3 k-points) on 16 vCPUs (AMD EPYC), summing to 1.7 min.", "HSE06 single point (20 atoms, 75 k-points): 27 s on 16 vCPUs (AMD EPYC).", "HSE06+SOC single point with band energies (20 atoms, 18 k-points, bands at 1 k-point): 77 s on 32 vCPUs (AMD EPYC).", "Together these used 75 vCPU-minutes."]}}